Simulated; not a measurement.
{"material": "Fm-3m CaO(100) on Cmc2₁ Ca₃Ti₂O₇(100)", "family": "junctions of semiconductors and insulators", "design": {"substrate": "Ca3Ti2O7", "film": "CaO", "fit": 1}, "method": "One abrupt interface between two stoichiometric slabs in vacuum, at 0 K, with the film strained to the substrate. Indices are on the axes of each space group's standard setting. Each crystal was relaxed beforehand in r²SCAN+rVV10 in VASP. The learned potential PET-MAD ranked its faces and endings, and with D3 chose the arrangement, and but for magnetic metals and some other magnets set the film's thinning and inner displacements and each slab's far face, which DFT holds as they are. r²SCAN+rVV10 in our DFT code (PAW, 480 eV, dipole correction) relaxed up to 6 Å on each side of the interface, and the same atoms of each slab alone, for up to three pairs of endings. The values are those of the pair with the highest work of separation less the cost of its two cuts, which is the potential's less what the bare slabs gain in DFT. Band edges are those of the unstrained bulk crystals in HSE06, plus any spin–orbit shift from r²SCAN in VASP, lined up by the atoms' potentials in each slab's middle, and followed to the interface along any field there.", "check_against_measurements": {"summary": "The valence offsets were compared with published measurements on 103 pairs, whatever face was measured, and the conduction offsets on 40, many of them derived from measured gaps. They were 0.91 and 0.93 eV off (root mean square). Half of the valence offsets were within 0.38 eV, but 19 missed by over 1 eV, and the worst by 3.9 eV. Sorted afterwards, those with a face that is said to be made neutral by a partly filled plane, or with a warning of a field, did no better than predicting no change, and those with a gap of over 6 eV were about 1.2 eV off. The work and the dipole are unchecked. About a fifth of the library was added after this comparison: most of its magnets, ordered alloys and semimetals, every crystal of over 24 atoms, and those with Pr, Nd or a noble gas.", "properties": {"valence offset": {"bar": "missed, with a mean error in a change of 0.92 eV, against a bar of 0.35 and 1.76 for predicting no change", "least_change_taken_as_resolved": "0.95 eV"}, "conduction offset": {"bar": "missed, with a mean error in a change of 0.70 eV, against a bar of 0.35 and 1.42 for predicting no change", "least_change_taken_as_resolved": "0.95 eV"}}}, "known_limit": "Our DFT code often warns that a k-mesh, which is shifted off Γ, lacks the crystal's symmetry. For 107 bulk crystals with that warning, the HSE06 gaps were within 0.1 eV of VASP's. Its effect on the slabs is untested.", "warnings": ["Nothing tests how far the two crystals would react in time, or whether this interface could be grown. Other faces, endings or oxygen contents can give very different values."], "substrate": {"formula": "Ca3Ti2O7", "space_group": "Cmc2_1", "lattice_lengths_A": [19.41, 5.4, 5.436], "face": "(100)", "cells_in_the_ending": 1, "outer_planes_before_relaxing": "Ca₂O₂, Ti₂O₂ at 1.8 Å, O₂ at 2.2 Å", "on_the_relaxed_bare_face": "each element's outermost atom lies at a depth of 0.0 Å for O, 0.2 Å for Ca and 1.9 Å for Ti", "hse06_gap_eV": 4.03, "r2scan_rvv10_gap_without_spin_orbit_coupling_eV": 2.87, "spin_orbit_coupling_included": false, "bare_ionisation_energy_eV": 5.39, "bare_electron_affinity_eV": 1.36}, "film": {"formula": "CaO", "space_group": "Fm-3m", "lattice_lengths_A": [4.793, 4.793, 4.793], "face": "(100)", "cells_in_the_ending": 1, "outer_planes_before_relaxing": "CaO, CaO at 2.4 Å", "on_the_relaxed_bare_face": "each element's outermost atom lies at a depth of 0.0 Å for Ca and 0.0 Å for O", "note": "The lattice lengths are the unstrained crystal's, and the bare levels the strained film's.", "hse06_gap_eV": 5.31, "r2scan_rvv10_gap_without_spin_orbit_coupling_eV": 4.16, "spin_orbit_coupling_included": false, "bare_ionisation_energy_eV": 5.29, "bare_electron_affinity_eV": -0.02}, "fit": "5 cells of CaO(100) on 2 of Ca₃Ti₂O₇(100), with [031] along [011], in 58.7 Å² and 176 atoms; the film is strained by +1.4% and +0.8% in the plane and −0.3% along its normal", "values": {"valence_offset_eV": 0.03, "conduction_offset_eV": 1.31, "work_of_separation_J_per_m2": 0.82, "shortest_distance_across_A": 2.31, "interface_dipole_eV": -0.08, "alignment": "between types I and II, as the two valence edges are nearly level"}, "standard_errors": {}, "definitions": {"valence_offset_eV": "The film's valence edge less the substrate's.", "conduction_offset_eV": "The film's conduction edge less the substrate's.", "work_of_separation_J_per_m2": "The energy to part the interface into two relaxed slabs, with the film still strained.", "shortest_distance_across_A": "The shortest distance between an atom of the substrate and one of the film.", "interface_dipole_eV": "How far joining raises the film's levels against the substrate's, from where a common vacuum level puts them."}, "search": ["the learned potential PET-MAD, with D3's dispersion, relaxed 32 placings, and has a work of separation of 0.91 J/m² for this one", "Ca₃Ti₂O₇ ends, before relaxing and in one cell of its face, in Ca₂O₂, Ti₂O₂ at 1.8 Å, O₂ at 2.2 Å", "CaO ends, before relaxing and in one cell of its face, in CaO, CaO at 2.4 Å"], "other_endings": [], "bonding": "shortest distance across 2.31 Å (Ca–O, the film's atom first); contacts within 1.17 times their covalent radii and 0.7 Å of both atoms' shortest: Ca–O 6.8 per nm² at 2.31–2.60 Å, O–Ca 6.8 per nm² at 2.49–2.56 Å, Ca–Ca 3.4 per nm² at 2.96–3.00 Å", "structure": {"cell_A": [[5.4, 5.436, 0.0], [-5.4, 5.436, 0.0], [0.0, 0.0, 50.4]], "symbols": "O O Ca Ca O O Ti Ti O O Ca Ca O O O O Ti Ti O O Ca Ca O O O O Ca Ca O O Ti Ti O O Ca Ca O O O O Ti Ti O O Ca Ca O O O O Ca Ca O O Ti Ti O O Ca Ca O O O O Ti Ti O O Ca Ca O O O O Ca Ca O O Ti Ti O O Ca Ca O O O O Ti Ti O O Ca Ca O O Ca O Ca O Ca O Ca O Ca O Ca O Ca O Ca O Ca O Ca O Ca O Ca O Ca O Ca O Ca O Ca O Ca O Ca O Ca O Ca O Ca O Ca O Ca O Ca O Ca O Ca O Ca O Ca O Ca O Ca O Ca O Ca O Ca O Ca O Ca O Ca O Ca O Ca O Ca O Ca O", "substrate_atoms": 96, "positions_from_the_learned_potential_A": [[1.7, 2.78, 7.06], [-1.69, 5.5, 7.06], [-3.94, 5.89, 7.27], [-1.45, 8.62, 7.27], [0.25, 4.52, 8.68], [-0.25, 7.24, 8.68], [1.35, 2.98, 8.91], [-1.35, 5.7, 8.91], [-2.94, 6.73, 9.21], [2.95, 4.01, 9.21], [-1.36, 8.17, 10.88], [-4.04, 5.44, 10.88], [-0.97, 5.73, 10.86], [0.97, 3.01, 10.86], [2.91, 4.06, 12.48], [-2.91, 6.78, 12.48], [-1.35, 5.66, 12.78], [1.35, 2.95, 12.78], [-0.21, 7.2, 13.02], [0.21, 4.49, 13.02], [-1.39, 8.56, 14.49], [-4.01, 5.84, 14.49], [-1.69, 5.54, 14.69], [1.69, 2.82, 14.69], [-1.01, 8.26, 16.72], [-4.39, 5.54, 16.72], [-1.31, 5.84, 16.91], [1.31, 3.12, 16.91], [2.91, 4.49, 18.39], [-2.91, 7.2, 18.39], [-1.35, 8.38, 18.62], [-4.05, 5.66, 18.62], [-0.21, 6.78, 18.92], [0.21, 4.06, 18.92], [1.25, 2.63, 20.58], [-1.41, 5.5, 20.54], [-3.76, 5.64, 20.55], [-1.8, 8.37, 20.55], [0.29, 4.17, 22.19], [-0.21, 6.76, 22.2], [-4.16, 5.65, 22.62], [-1.39, 8.27, 22.42], [-3.11, 7.23, 22.64], [2.99, 4.55, 22.72], [1.71, 3.35, 24.23], [-0.97, 5.51, 24.22], [-4.75, 5.3, 24.35], [-1.3, 7.94, 24.35], [1.7, 8.22, 7.06], [3.7, 5.5, 7.06], [1.46, 5.89, 7.27], [-1.45, 3.18, 7.27], [0.25, 9.96, 8.68], [-0.25, 1.8, 8.68], [1.35, 8.41, 8.91], [4.05, 5.7, 8.91], [2.46, 6.73, 9.21], [-2.45, 4.01, 9.21], [-1.36, 2.73, 10.88], [1.36, 5.44, 10.88], [4.43, 5.73, 10.86], [0.97, 8.44, 10.86], [-2.49, 4.06, 12.48], [2.49, 6.78, 12.48], [4.05, 5.66, 12.78], [1.35, 8.38, 12.78], [-0.21, 1.77, 13.02], [0.21, 9.92, 13.02], [-1.39, 3.12, 14.49], [1.39, 5.84, 14.49], [3.71, 5.54, 14.69], [1.69, 8.26, 14.69], [-1.01, 2.82, 16.72], [1.01, 5.54, 16.72], [4.09, 5.84, 16.91], [1.31, 8.56, 16.91], [-2.49, 4.49, 18.39], [2.49, 7.2, 18.39], [-1.35, 2.95, 18.62], [1.35, 5.66, 18.62], [-0.21, 1.34, 18.92], [0.21, 9.5, 18.92], [1.41, 8.27, 20.54], [4.17, 5.38, 20.56], [1.84, 5.83, 20.54], [-1.66, 3.11, 20.57], [0.16, 9.38, 22.17], [-0.3, 1.33, 22.19], [1.45, 5.68, 22.36], [-1.33, 3.03, 22.5], [2.51, 7.36, 22.72], [-2.48, 4.56, 22.79], [0.95, 8.35, 24.19], [3.89, 6.19, 24.21], [1.29, 5.76, 24.37], [-0.72, 3.02, 24.34], [-0.63, 4.98, 43.34], [-1.71, 7.15, 43.32], [-1.71, 7.15, 40.99], [-0.63, 4.98, 40.98], [-0.63, 4.98, 38.61], [-1.71, 7.15, 38.61], [-1.71, 7.15, 36.22], [-0.63, 4.98, 36.22], [-0.63, 4.98, 33.83], [-1.71, 7.15, 33.83], [-1.71, 7.15, 31.44], [-0.63, 4.98, 31.44], [-0.63, 5.01, 29.06], [-1.69, 7.21, 29.08], [-1.75, 7.29, 26.68], [-0.76, 5.1, 26.67], [2.61, 3.89, 43.34], [1.53, 6.06, 43.32], [1.53, 6.06, 40.99], [2.61, 3.89, 40.98], [2.61, 3.89, 38.61], [1.53, 6.06, 38.61], [1.53, 6.06, 36.22], [2.61, 3.89, 36.22], [2.61, 3.89, 33.83], [1.53, 6.06, 33.83], [1.53, 6.06, 31.44], [2.61, 3.89, 31.44], [2.58, 3.89, 29.03], [1.52, 6.04, 29.08], [1.5, 5.99, 26.66], [2.39, 3.8, 26.62], [3.69, 7.15, 43.34], [-2.79, 3.89, 43.32], [-2.79, 3.89, 40.99], [3.69, 7.15, 40.98], [3.69, 7.15, 38.61], [-2.79, 3.89, 38.61], [-2.79, 3.89, 36.22], [3.69, 7.15, 36.22], [3.69, 7.15, 33.83], [-2.79, 3.89, 33.83], [-2.79, 3.89, 31.44], [3.69, 7.15, 31.44], [3.67, 7.09, 29.06], [-2.76, 3.87, 29.06], [-2.75, 3.98, 26.78], [3.7, 6.9, 26.67], [-3.87, 6.06, 43.34], [0.45, 2.8, 43.32], [0.45, 2.8, 40.99], [-3.87, 6.06, 40.98], [-3.87, 6.06, 38.61], [0.45, 2.8, 38.61], [0.45, 2.8, 36.22], [-3.87, 6.06, 36.22], [-3.87, 6.06, 33.83], [0.45, 2.8, 33.83], [0.45, 2.8, 31.44], [-3.87, 6.06, 31.44], [-3.85, 6.1, 29.12], [0.39, 2.81, 29.06], [0.28, 2.72, 26.73], [-3.81, 6.13, 26.91], [0.45, 8.24, 43.34], [4.77, 4.97, 43.32], [4.77, 4.98, 40.99], [0.45, 8.24, 40.98], [0.45, 8.24, 38.61], [4.77, 4.98, 38.61], [4.77, 4.98, 36.22], [0.45, 8.24, 36.22], [0.45, 8.24, 33.83], [4.77, 4.98, 33.83], [4.77, 4.98, 31.44], [0.45, 8.24, 31.44], [0.47, 8.22, 29.07], [4.78, 4.94, 29.05], [-0.4, 10.38, 26.71], [0.64, 8.29, 26.67]], "relaxed_positions_A": [[1.7, 2.78, 7.06], [-1.69, 5.5, 7.06], [-3.94, 5.89, 7.27], [-1.45, 8.62, 7.27], [0.25, 4.52, 8.68], [-0.25, 7.24, 8.68], [1.35, 2.98, 8.91], [-1.35, 5.7, 8.91], [-2.94, 6.73, 9.21], [2.95, 4.01, 9.21], [-1.36, 8.17, 10.88], [-4.04, 5.44, 10.88], [-0.97, 5.73, 10.86], [0.97, 3.01, 10.86], [2.91, 4.06, 12.48], [-2.91, 6.78, 12.48], [-1.35, 5.66, 12.78], [1.35, 2.95, 12.78], [-0.21, 7.2, 13.02], [0.21, 4.49, 13.02], [-1.39, 8.56, 14.49], [-4.01, 5.84, 14.49], [-1.69, 5.54, 14.69], [1.69, 2.82, 14.69], [-1.01, 8.26, 16.72], [-4.39, 5.54, 16.72], [-1.31, 5.84, 16.91], [1.31, 3.12, 16.91], [2.91, 4.49, 18.39], [-2.91, 7.2, 18.39], [-1.35, 8.38, 18.62], [-4.05, 5.66, 18.62], [-0.21, 6.78, 18.92], [0.21, 4.06, 18.92], [1.24, 2.62, 20.58], [-1.42, 5.5, 20.55], [-3.76, 5.63, 20.55], [-1.8, 8.37, 20.54], [0.29, 4.18, 22.19], [-0.2, 6.77, 22.2], [-4.16, 5.62, 22.63], [-1.41, 8.25, 22.42], [-3.11, 7.25, 22.63], [3.0, 4.55, 22.71], [1.73, 3.37, 24.23], [-0.95, 5.49, 24.22], [-4.76, 5.29, 24.36], [-1.31, 7.93, 24.36], [1.7, 8.22, 7.06], [3.7, 5.5, 7.06], [1.46, 5.89, 7.27], [-1.45, 3.18, 7.27], [0.25, 9.96, 8.68], [-0.25, 1.8, 8.68], [1.35, 8.41, 8.91], [4.05, 5.7, 8.91], [2.46, 6.73, 9.21], [-2.45, 4.01, 9.21], [-1.36, 2.73, 10.88], [1.36, 5.44, 10.88], [4.43, 5.73, 10.86], [0.97, 8.44, 10.86], [-2.49, 4.06, 12.48], [2.49, 6.78, 12.48], [4.05, 5.66, 12.78], [1.35, 8.38, 12.78], [-0.21, 1.77, 13.02], [0.21, 9.92, 13.02], [-1.39, 3.12, 14.49], [1.39, 5.84, 14.49], [3.71, 5.54, 14.69], [1.69, 8.26, 14.69], [-1.01, 2.82, 16.72], [1.01, 5.54, 16.72], [4.09, 5.84, 16.91], [1.31, 8.56, 16.91], [-2.49, 4.49, 18.39], [2.49, 7.2, 18.39], [-1.35, 2.95, 18.62], [1.35, 5.66, 18.62], [-0.21, 1.34, 18.92], [0.21, 9.5, 18.92], [1.41, 8.27, 20.55], [4.18, 5.36, 20.57], [1.85, 5.83, 20.54], [-1.66, 3.11, 20.57], [0.17, 9.39, 22.16], [-0.3, 1.34, 22.2], [1.46, 5.68, 22.35], [-1.33, 3.03, 22.49], [2.5, 7.37, 22.72], [-2.47, 4.58, 22.79], [0.93, 8.33, 24.19], [3.88, 6.21, 24.22], [1.3, 5.77, 24.37], [-0.72, 3.03, 24.35], [-0.64, 4.97, 43.35], [-1.72, 7.15, 43.32], [-1.72, 7.15, 41.0], [-0.64, 4.98, 40.99], [-0.64, 4.97, 38.62], [-1.72, 7.15, 38.62], [-1.72, 7.15, 36.23], [-0.64, 4.97, 36.23], [-0.64, 4.97, 33.84], [-1.72, 7.15, 33.84], [-1.72, 7.15, 31.45], [-0.64, 4.97, 31.45], [-0.64, 5.01, 29.07], [-1.69, 7.2, 29.08], [-1.76, 7.29, 26.68], [-0.75, 5.1, 26.68], [2.6, 3.89, 43.35], [1.52, 6.06, 43.32], [1.52, 6.06, 41.0], [2.6, 3.89, 40.99], [2.6, 3.89, 38.62], [1.52, 6.06, 38.62], [1.52, 6.06, 36.23], [2.6, 3.89, 36.23], [2.6, 3.89, 33.84], [1.52, 6.06, 33.84], [1.52, 6.06, 31.45], [2.6, 3.89, 31.45], [2.58, 3.89, 29.03], [1.51, 6.04, 29.08], [1.5, 5.99, 26.66], [2.39, 3.8, 26.63], [3.68, 7.15, 43.35], [-2.8, 3.89, 43.32], [-2.8, 3.89, 41.0], [3.68, 7.15, 40.99], [3.68, 7.15, 38.62], [-2.8, 3.89, 38.62], [-2.8, 3.89, 36.23], [3.68, 7.15, 36.23], [3.68, 7.15, 33.84], [-2.8, 3.89, 33.84], [-2.8, 3.89, 31.45], [3.68, 7.15, 31.45], [3.66, 7.09, 29.06], [-2.77, 3.88, 29.06], [-2.75, 3.99, 26.78], [3.69, 6.91, 26.68], [-3.88, 6.06, 43.35], [0.44, 2.8, 43.32], [0.44, 2.8, 41.0], [-3.88, 6.06, 40.99], [-3.88, 6.06, 38.62], [0.44, 2.8, 38.62], [0.44, 2.8, 36.23], [-3.88, 6.06, 36.23], [-3.88, 6.06, 33.84], [0.44, 2.8, 33.84], [0.44, 2.8, 31.45], [-3.88, 6.06, 31.45], [-3.86, 6.1, 29.12], [0.38, 2.81, 29.06], [0.27, 2.72, 26.73], [-3.81, 6.13, 26.9], [0.44, 8.24, 43.35], [4.76, 4.97, 43.32], [4.76, 4.98, 41.0], [0.44, 8.24, 40.99], [0.44, 8.24, 38.62], [4.76, 4.97, 38.62], [4.76, 4.97, 36.23], [0.44, 8.24, 36.23], [0.44, 8.24, 33.84], [4.76, 4.97, 33.84], [4.76, 4.97, 31.45], [0.44, 8.24, 31.45], [0.47, 8.22, 29.07], [4.78, 4.94, 29.05], [-0.4, 10.38, 26.7], [0.63, 8.28, 26.67]], "largest_force_eV_per_A": 0.021}, "run_times": ["structure search with the learned potential PET-MAD and D3 (176 atoms): 314 s on 16 vCPUs (AMD EPYC).", "r²SCAN+rVV10 potentials and edges of a bulk crystal in our DFT code, 2 runs (2 to 24 atoms): 4 to 9 s each on 16 vCPUs (AMD EPYC).", "HSE06 band edges of a bulk crystal in our DFT code (24 atoms): 19 s on 60 vCPUs (AMD EPYC).", "HSE06 band edges of a bulk crystal in our DFT code (2 atoms): 9 s on 16 vCPUs (AMD EPYC).", "r²SCAN+rVV10 relaxation of a slab in our DFT code, 3 runs (80 to 176 atoms): 49 to 352 s each on 16 vCPUs (Intel Xeon).", "r²SCAN+rVV10 single point of a slab in our DFT code, 3 runs (80 to 176 atoms): 55 to 306 s each on 16 vCPUs (Intel Xeon)."]}